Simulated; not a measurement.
{"series": "A film of a tetragonal (P4₂/nmc) fluorite-type crystal (100), 8 cation planes thick, at the polar bulk's lattice, between O-ended IrO₂(100) electrodes", "what_changes": "the film", "about": "These values are gathered from the members' own records, and the series may have further members that aren't given here. A pair of members is compared in the methods that have both. The methods disagree on it if two put it in opposite orders, each by more than any stated margin, and it's otherwise too close to tell if one is within that margin. Signs are counted likewise. A percentage is null where the mean size is within the margin. Agreement between methods doesn't show that they're right.", "quantities": [{"quantity": "the mean of the two faces' electron barriers, with HSE06's band edges, in eV", "methods_and_checks": ["Each is a shorted, periodic stack at 0 K, relaxed in r²SCAN+rVV10 in VASP from one domain, with interfaces that the learned potential PET-MAD proposed. The other methods are single points on that structure. The electrodes are strained onto the film, by amounts and in cells that can differ between members. An alloy is one ordered arrangement. A stack with an electrode of pure Fe, Co or Ni has collinear spin, and any other has no spin, even if it's magnetic. A barrier is the distance from the Fermi level to the film's band edge, extrapolated to its outermost cations along the straight line of the electrostatic potential at its middle's atoms, whose slope is the field. In a polar (001) fluorite that line is fitted with a tail from each face, which falls to 31% a plane, so its field is the one that the middle would have without the faces' distortions. The values with HSE06's edges are r²SCAN+rVV10's, moved by HSE06's shift of the edge in the film's bulk, so for one bulk their changes are r²SCAN+rVV10's own. These ideal interfaces miss our marks against measured ones, which are rough, oxidised and full of defects. Our 52 barriers with HSE06's edges are a mean of 0.6 eV (28%) off, counting three that we couldn't calculate as wholly wrong, and their changes between electrodes 0.47 eV (94%), with 71% of signs right. In GaN the Fermi level always came out too near the valence band, by up to 1.2 eV. In our own tests, HSE06 in the whole stack differed from its edges alone by a mean of 0.15 eV, and by up to 0.7 (25%). An electrode twice as thick moved two stacks' barriers by up to 0.07 eV (3%), and Quantum ESPRESSO matched VASP's PBEsol barriers to a mean of 0.01 eV (under 1%). Faces of nearly the same energy can have very different barriers, and the search can miss a lower one. Between HfO₂, Hf₀.₅Zr₀.₅O₂ and ZrO₂ on one electrode, beyond the usual shift between those films, 30% of the barriers differed by over 0.25 eV (14% of their mean), and the worst by 2.5 eV, which can reverse the change on switching. So such a difference may come from the face that was found, and not from the film or electrode."], "members": [{"member": "Hf₀.₅Zr₀.₅O₂", "note": "Its cell has 79 Å², with an electrode strained by up to 5%. The film is reconstructed at a face, which can move a barrier by several tenths of an eV. It has doubts on spin.", "HSE06's edges on r²SCAN+rVV10's line-up": 3.1}, {"member": "ZrO₂", "note": "Its cell has 80 Å², with an electrode strained by up to 4%. The film is reconstructed at a face, which can move a barrier by several tenths of an eV. It has doubts on a change in the film itself.", "HSE06's edges on r²SCAN+rVV10's line-up": 2.88}]}, {"quantity": "the mean of the two faces' electron barriers, in eV", "methods_and_checks": ["Each is a shorted, periodic stack at 0 K, relaxed in r²SCAN+rVV10 in VASP from one domain, with interfaces that the learned potential PET-MAD proposed. The other methods are single points on that structure. The electrodes are strained onto the film, by amounts and in cells that can differ between members. An alloy is one ordered arrangement. A stack with an electrode of pure Fe, Co or Ni has collinear spin, and any other has no spin, even if it's magnetic. A barrier is the distance from the Fermi level to the film's band edge, extrapolated to its outermost cations along the straight line of the electrostatic potential at its middle's atoms, whose slope is the field. In a polar (001) fluorite that line is fitted with a tail from each face, which falls to 31% a plane, so its field is the one that the middle would have without the faces' distortions. These ideal interfaces miss our marks against measured ones, which are rough, oxidised and full of defects. Our 52 barriers with HSE06's edges are a mean of 0.6 eV (28%) off, counting three that we couldn't calculate as wholly wrong, and their changes between electrodes 0.47 eV (94%), with 71% of signs right. In GaN the Fermi level always came out too near the valence band, by up to 1.2 eV. In our own tests, HSE06 in the whole stack differed from its edges alone by a mean of 0.15 eV, and by up to 0.7 (25%). An electrode twice as thick moved two stacks' barriers by up to 0.07 eV (3%), and Quantum ESPRESSO matched VASP's PBEsol barriers to a mean of 0.01 eV (under 1%). Faces of nearly the same energy can have very different barriers, and the search can miss a lower one. Between HfO₂, Hf₀.₅Zr₀.₅O₂ and ZrO₂ on one electrode, beyond the usual shift between those films, 30% of the barriers differed by over 0.25 eV (14% of their mean), and the worst by 2.5 eV, which can reverse the change on switching. So such a difference may come from the face that was found, and not from the film or electrode."], "members": [{"member": "Hf₀.₅Zr₀.₅O₂", "note": "Its cell has 79 Å², with an electrode strained by up to 5%. The film is reconstructed at a face, which can move a barrier by several tenths of an eV. It has doubts on spin.", "r²SCAN+rVV10": 2.66, "PBEsol": 2.21, "LDA": 2.15, "RPBE": 2.3, "TASK": 3.16}, {"member": "ZrO₂", "note": "Its cell has 80 Å², with an electrode strained by up to 4%. The film is reconstructed at a face, which can move a barrier by several tenths of an eV. It has doubts on a change in the film itself.", "r²SCAN+rVV10": 2.46, "PBEsol": 2.01, "LDA": 1.97, "RPBE": 2.1, "TASK": 2.93}], "agreement": {"margin": 0.05, "all methods": {"on_each_member's_sign": {"agree": 2, "disagree": 0}, "on_each_pair's_order": {"agree": 1, "disagree": 0}}, "PBEsol against r²SCAN+rVV10": {"on_each_member's_sign": {"agree": 2, "disagree": 0}, "on_each_pair's_order": {"agree": 1, "disagree": 0}, "mean_difference": -0.45, "mean_absolute_difference_as_percent_of_the_mean_size": 17.6, "mean_absolute_difference_in_changes_between_members_as_percent_of_their_mean_size": 0.0}, "LDA against r²SCAN+rVV10": {"on_each_member's_sign": {"agree": 2, "disagree": 0}, "on_each_pair's_order": {"agree": 1, "disagree": 0}, "mean_difference": -0.5, "mean_absolute_difference_as_percent_of_the_mean_size": 19.5, "mean_absolute_difference_in_changes_between_members_as_percent_of_their_mean_size": 10.0}, "RPBE against r²SCAN+rVV10": {"on_each_member's_sign": {"agree": 2, "disagree": 0}, "on_each_pair's_order": {"agree": 1, "disagree": 0}, "mean_difference": -0.36, "mean_absolute_difference_as_percent_of_the_mean_size": 14.1, "mean_absolute_difference_in_changes_between_members_as_percent_of_their_mean_size": 0.0}, "TASK against r²SCAN+rVV10": {"on_each_member's_sign": {"agree": 2, "disagree": 0}, "on_each_pair's_order": {"agree": 1, "disagree": 0}, "mean_difference": 0.485, "mean_absolute_difference_as_percent_of_the_mean_size": 18.9, "mean_absolute_difference_in_changes_between_members_as_percent_of_their_mean_size": 15.0}}}]}